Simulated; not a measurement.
{"property": "nucleation of a metal on a surface: a small cluster, flat against heaped", "metal": "In", "atoms": 4, "substrate": "Si(111), with one CH₃ on each top Si atom", "series": ["In clusters on Si(111), with one CH₃ on each top Si atom, by the number of atoms", "Clusters of 4 atoms on Si(111), with one CH₃ on each top Si atom, by the metal", "Clusters of 4 In atoms, by the substrate"], "slab": "The slab was cut from the bulk crystal, with 3 bilayers and an H-capped back. The lowest bilayer and its H are held. Its cell has 99 atoms. A cluster on top may be only metastable, and bindings can't be compared between metals here.", "method": "Plane-wave PAW DFT, with a dipole correction, a 2×2 k-mesh and 0.03 eV of Gaussian smearing, from which the energies are extrapolated to none. r²SCAN+rVV10 (cutoff 510 eV) chose the structures. PBEsol (510 eV) and rev-vdW-DF2 (510 eV) relaxed those again wherever they give a value, with no wider search. All are on r²SCAN+rVV10's lattice. HSE06+D3(BJ) (510 eV) gives single points on r²SCAN+rVV10's structures. In the DFT code each final energy had a search for lower electronic states with collinear spins, which doesn't try every magnetic order. There is no spin–orbit, zero-point or thermal term, and no vibrations were calculated. The free atom is in each method's lowest state, which needn't be the real atom's.", "search": "The learned potentials PET-MAD-S v1.6.0 and PET-OMat-S v1.0.0 (with D3) and a third one relaxed 450 random, grown and altered starts, and any that split or came within 4.3 Å of its periodic image was dropped. r²SCAN+rVV10 at 450 eV on a 1×1 k-mesh shifted off Γ began to relax 22 of their low structures, and went on with 7, of which 4 had the full settings. A potential also chose some of the relaxations' steps, but every structure here ends on DFT's own forces (at most 0.06 eV/Å, or 0.08 in the other relaxed methods).", "definitions": "A cluster is heaped if an atom sits on top of others, or stands over 1.2 Å above one and clearly further from the slab, so an upright one counts. Any other is called flat, and can be tilted, puckered or even three-dimensional. Either may be a saddle. One under which a bond of the slab has parted counts apart, as reacted. Reactions, alloying and defects weren't searched for. But for their difference, the energies are of the lower of flat and heaped, and a positive binding is a gain.", "known_errors": "This method missed our own marks against measurements. In r²SCAN+rVV10, dimers' binding on metals had a median error of 47% (0.09 eV; always guessing the measured median gives 34%), too strong in 6 of 14, with the right sign in 10 of 11 changes over 0.1 eV. Lone atoms' binding, nearly all on metals, had a median error of 26% (0.53 eV; always guessing the measured median gives 15%), too strong in 21 of 26, with the right sign in 48 of 62 changes over 0.1 eV. Whether the flat cluster of six is the lower gave the observed wetting in 50 of 59 pairs, and wrongly said 'wets' in 9 and 'does not wet' in 0, while guessing that metals alone are wetted gets 50. No nitride, silica or passivated face was among these. A search of twice the effort from another seed, on 25 random pairs of this sort, ended over 0.1 eV lower for 8 of 129 structures and as much higher for 1 (by at most 1.2 eV, or 11% of that one's binding against free atoms). It found 6 forms that the first hadn't, and missed 3. With a denser mesh (and a metal one layer thicker) or a wider sheet, the binding per atom of 12 clusters of four against free atoms moved by at most 0.09 eV (2%). Heaped less flat moved by at most 0.11 eV (10% of its mean size), but for one case whose new search missed the lowest heap, by 2.0 eV.", "energies_eV": {"heaped less flat, for the whole cluster (positive if flat is lower)": {"r²SCAN+rVV10": 0.26, "PBEsol": 0.03, "rev-vdW-DF2": 0.19, "HSE06+D3(BJ)": 0.33}, "binding per atom, against lone adatoms": {"r²SCAN+rVV10": 1.16, "PBEsol": 1.22, "rev-vdW-DF2": 1.1, "HSE06+D3(BJ)": 1.05}, "binding of the last atom, against a lone adatom": {"r²SCAN+rVV10": 1.9, "PBEsol": 2.0, "rev-vdW-DF2": 1.82}, "binding per atom, against free atoms": {"r²SCAN+rVV10": 1.43, "PBEsol": 1.44, "rev-vdW-DF2": 1.35, "HSE06+D3(BJ)": 1.43}, "binding against two clusters, of 2 and 2 atoms": {"r²SCAN+rVV10": 1.98, "PBEsol": 2.2, "rev-vdW-DF2": 1.93, "HSE06+D3(BJ)": 1.74}}, "agreement_on_the_sign": {"heaped less flat, for the whole cluster (positive if flat is lower)": "too close to tell, as a value is within 0.05 eV of zero", "binding per atom, against lone adatoms": "all 4 methods agree"}, "structures_in_r²SCAN+rVV10": {"surface_cell_ang": [[11.53, 0.0], [-5.77, 9.99]], "flat": {"shape": "planar", "raised_atoms": 0, "distances_between_neighbours_ang": [2.93, 2.93, 2.95, 2.95], "each_atom's_nearest_in_the_slab_ang": ["H 3.04, H 3.18, H 3.39, C 3.42", "H 3.16, H 3.29, H 3.56", "H 3.08, H 3.17, H 3.47, C 3.49", "H 3.12, H 3.13, H 3.26, C 3.39"], "heights_over_the_clean_slab's_highest_atom_but_H_ang": [3.33, 3.37, 3.33, 3.36], "largest_move_of_a_slab_atom_but_H_ang": 0.03, "bader_charge_e": 0.08, "atoms'_Hirshfeld_moments_muB": [0.0, 0.0, 0.0, 0.0], "moment_of_the_cell_muB": 0.0, "highest_filled_and_lowest_empty_level_on_the_mesh_from_the_vacuum_eV": [-4.11, -3.51], "binding_within_the_cluster_lifted_off_and_frozen_eV": 5.14, "binding_of_that_frozen_cluster_to_the_slab_eV": 0.58, "distance_to_its_periodic_image_ang": 7.4, "atoms_from_its_middle_ang": ["In 0.32 2.05 -0.02", "In -0.32 -2.05 0.02", "In -2.06 0.31 -0.02", "In 2.06 -0.31 0.01"], "nearest_slab_atoms_ang": ["H 0.94 1.94 -2.99", "H -1.20 0.40 -2.98", "H 1.22 -0.64 -2.98", "H 2.66 0.40 -2.98", "H -0.97 -1.36 -2.99", "H -2.61 -0.69 -2.98", "H -0.69 2.64 -2.97", "H 2.84 -1.36 -2.97", "H 0.74 -2.92 -2.96", "C 2.24 -0.54 -3.36", "H 0.73 3.70 -2.95", "C 0.32 2.77 -3.36", "H -2.90 1.97 -2.95", "C -1.60 -0.55 -3.37"]}, "heaped": {"shape": "planar", "raised_atoms": 2, "distances_between_neighbours_ang": [2.87, 2.87, 2.96, 2.97], "each_atom's_nearest_in_the_slab_ang": ["H 3.33", "H 3.20", "H 5.95", "H 5.89"], "heights_over_the_clean_slab's_highest_atom_but_H_ang": [3.45, 3.38, 6.28, 6.21], "largest_move_of_a_slab_atom_but_H_ang": 0.02, "bader_charge_e": 0.05, "atoms'_Hirshfeld_moments_muB": [0.5, 0.4, 0.5, 0.5], "moment_of_the_cell_muB": 2.0, "highest_filled_and_lowest_empty_level_on_the_mesh_from_the_vacuum_eV": [-4.07, -3.56], "binding_within_the_cluster_lifted_off_and_frozen_eV": 5.14, "binding_of_that_frozen_cluster_to_the_slab_eV": 0.32, "distance_to_its_periodic_image_ang": 8.6, "atoms_from_its_middle_ang": ["In 1.53 -0.03 -1.38", "In -1.39 -0.47 -1.45", "In 1.40 0.47 1.45", "In -1.54 0.03 1.38"], "nearest_slab_atoms_ang": ["H -0.92 0.54 -4.45", "H 0.76 -1.04 -4.45", "H 1.28 1.22 -4.45", "H 2.91 0.53 -4.45", "H -3.05 -1.03 -4.44", "H -0.63 -2.12 -4.45", "H -2.55 1.22 -4.44"]}}, "states_in_HSE06+D3(BJ)": {"flat": {"moment_of_the_cell_muB": 2.0, "highest_filled_and_lowest_empty_level_on_the_mesh_from_the_vacuum_eV": [-4.13, -3.45]}, "heaped": {"moment_of_the_cell_muB": 2.0, "highest_filled_and_lowest_empty_level_on_the_mesh_from_the_vacuum_eV": [-4.14, -3.37]}, "clean slab": {"band_edges_from_the_vacuum_on_a_3x3_mesh_through_Gamma_eV": [-4.23, -2.56]}, "D3's_part_of_heaped_less_flat_which_can_jump_with_coordination_eV": 0.38}, "lone_adatom": {"binding_against_the_free_atom_eV": {"r²SCAN+rVV10": 0.28, "PBEsol": 0.22, "rev-vdW-DF2": 0.25, "HSE06+D3(BJ)": 0.39}, "in_r²SCAN+rVV10": {"each_atom's_nearest_in_the_slab_ang": ["H 2.73, H 2.97, H 3.04"], "heights_over_the_clean_slab's_highest_atom_but_H_ang": [2.89], "largest_move_of_a_slab_atom_but_H_ang": 0.03, "bader_charge_e": 0.07, "atoms'_Hirshfeld_moments_muB": [0.8], "moment_of_the_cell_muB": 1.0, "highest_filled_and_lowest_empty_level_on_the_mesh_from_the_vacuum_eV": [-3.02, -2.87]}}, "free_atom's_unpaired_electrons": {"r²SCAN+rVV10": 1.0, "PBEsol": 1.0, "rev-vdW-DF2": 1.0, "HSE06+D3(BJ)": 1.0}, "clean_slab_in_r²SCAN+rVV10": {"band_edges_from_the_vacuum_on_a_3x3_mesh_through_Gamma_eV": [-3.96, -2.72]}, "other_runs": "Those of the lone adatom, the clean slab and the other references are in this pair's record of two atoms, and each smaller cluster's in its own.", "run_times": ["relaxations with a learned potential, and not DFT, 5 runs (103 atoms): 1 to 15 s each on one shared H100.", "search for a cluster's structures on the learned potential PET-MAD-S v1.6.0 (103 atoms): 723 s on 8 vCPUs (AMD EPYC).", "search for a cluster's structures on the learned potential PET-OMat-S v1.0.0 (103 atoms): 1,632 s on 8 vCPUs (AMD EPYC).", "r²SCAN+rVV10 points of a first look at a cluster, in the DFT code, 12 runs (103 atoms): 71 to 200 s each on 8 vCPUs (AMD EPYC, AMD EPYC 9755, Intel Xeon).", "r²SCAN+rVV10 points of a first look at a cluster (first steps chosen on PET-MAD-S v1.6.0, corrected to them), in the DFT code, 5 runs (103 atoms): 96 to 147 s each on 8 vCPUs (AMD EPYC, AMD EPYC 9755).", "r²SCAN+rVV10 points of a first look at a cluster (first steps chosen on PET-OMat-S v1.0.0, corrected to them), in the DFT code, 5 runs (103 atoms): 89 to 252 s each on 8 vCPUs (AMD EPYC, AMD EPYC 9755, Intel Xeon).", "r²SCAN+rVV10 points that relax a cluster, in the DFT code, 2 runs (103 atoms): 172 to 237 s each on 8 vCPUs (AMD EPYC).", "r²SCAN+rVV10 points that relax a cluster (first steps chosen on PET-MAD-S v1.6.0, corrected to them), in the DFT code, 3 runs (103 atoms): 65 to 110 s each on 8 vCPUs (AMD EPYC, Intel Xeon).", "r²SCAN+rVV10 points that relax a cluster, with the search for lower states (first steps chosen on PET-MAD-S v1.6.0, corrected to them), in the DFT code, 3 runs (103 atoms): 1,093 to 1,980 s each on 16 vCPUs (Intel Xeon).", "r²SCAN+rVV10 points that relax a cluster, with the search for lower states, in the DFT code (103 atoms): 415 s on 16 vCPUs (AMD EPYC).", "PBEsol points that relax a cluster, with the search for lower states (first steps chosen on PET-MAD-S v1.6.0, corrected to them), in the DFT code (103 atoms): 266 s on 16 vCPUs (Intel Xeon).", "rev-vdW-DF2 points that relax a cluster, with the search for lower states (first steps chosen on PET-MAD-S v1.6.0, corrected to them), in the DFT code (103 atoms): 1,233 s on 16 vCPUs (Intel Xeon).", "HSE06+D3(BJ) single point of a cluster on its slab, with the search for lower states, in the DFT code, 2 runs (103 atoms): 1,233 to 1,609 s each on 32 vCPUs (AMD EPYC 9755, Intel Xeon).", "r²SCAN+rVV10 single points of a cluster lifted off its slab, with the search for lower states, in the DFT code, 2 runs (4 atoms): 111 to 229 s each on 8 vCPUs (AMD EPYC 9755, Intel Xeon).", "PBEsol points that relax a cluster, with the search for lower states, in the DFT code (103 atoms): 194 s on 16 vCPUs (AMD EPYC).", "rev-vdW-DF2 points that relax a cluster, with the search for lower states, in the DFT code (103 atoms): 298 s on 16 vCPUs (AMD EPYC)."]}